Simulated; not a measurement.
{"formula": "SrZrSi3O9", "space_group": "P-6c2", "property": "infrared spectrum", "method": {"name": "r²SCAN, from the harmonic vibrations at Γ and the Born charges", "program": "dft", "known_error": "In our tests of r²SCAN on 200 measured infrared and Raman lines of 41 crystals, half of the frequencies were within 1.6% and nine in ten within 7%, soft ones worst, but no intensity was compared with a measurement."}, "notes": ["By symmetry, the optical modes are 7A1′ + 12E″, seen in Raman spectra alone; 6A2″, seen in infrared spectra alone; 15E′, seen in both Raman and infrared spectra; and 5A1″ + 9A2′, seen in neither.", "Only a few kinds of bond are examined in naming a mode's motion, so it may also stretch others.", "The lines are at their harmonic, transverse frequencies. Stability away from Γ wasn't calculated. Intensities are areas, averaged over directions and for a mole of the formula as it's written. A relative one has the largest as 100, and is null where symmetry forbids the line. Brackets give the direction of the field that is absorbed. Only the main shares of the kinetic energy are given.", "The remaining notes are on the crystal's structure and ground state.", "The gap in r²SCAN is typically 20 to 30% too narrow, by our tests."], "structure": {"cell": {"a": 6.632, "c": 10.071}, "sites": [["Sr", "2a", 0, 0, 0], ["Zr", "2c", "1/3", "2/3", 0], ["Si", "6k", 0.4323, 0.0531, 0.25], ["O", "6k", 0.4202, 0.2929, 0.25], ["O", "12l", 0.0866, 0.3917, 0.1162]], "relaxed_in": "r²SCAN", "starting_structure": "a guess, made by putting other elements into a known structure and scaling its cell"}, "values": {"infrared_active_lines": 21, "strongest_line_cm-1": 925, "its_intensity_km_per_mol": 3411, "total_intensity_km_per_mol": 12122, "highest_polar_longitudinal_frequency_cm-1": 1123, "lines": [{"frequency_cm-1": 82, "symmetry": "A2′", "relative_intensity": null, "raman_active": false, "kinetic_energy": "Sr 78%"}, {"frequency_cm-1": 88, "symmetry": "A2″ (∥ c)", "relative_intensity": 1, "raman_active": false, "kinetic_energy": "Sr 76%"}, {"frequency_cm-1": 89, "symmetry": "E″", "relative_intensity": null, "raman_active": true, "kinetic_energy": "Sr 76%"}, {"frequency_cm-1": 126, "symmetry": "E′ (⊥ c)", "relative_intensity": 9, "raman_active": true, "kinetic_energy": "Sr 77%"}, {"frequency_cm-1": 127, "symmetry": "E″", "relative_intensity": null, "raman_active": true, "kinetic_energy": "O 77%", "motion": "bends Si₃O₉ groups"}, {"frequency_cm-1": 151, "symmetry": "E′ (⊥ c)", "relative_intensity": 1, "raman_active": true, "kinetic_energy": "O 61%, Si 39%", "motion": "shifts Si₃O₉ groups"}, {"frequency_cm-1": 151, "symmetry": "E″", "relative_intensity": null, "raman_active": true, "kinetic_energy": "O 80%", "motion": "turns Si₃O₉ groups"}, {"frequency_cm-1": 174, "symmetry": "A2′", "relative_intensity": null, "raman_active": false, "kinetic_energy": "O 41%, Si 21%, Sr 21%", "motion": "turns Si₃O₉ groups"}, {"frequency_cm-1": 178, "symmetry": "A2″ (∥ c)", "relative_intensity": 0, "raman_active": false, "kinetic_energy": "O 90%", "motion": "bends Si₃O₉ groups"}, {"frequency_cm-1": 179, "symmetry": "E″", "relative_intensity": null, "raman_active": true, "kinetic_energy": "Zr 41%, O 40%"}, {"frequency_cm-1": 185, "symmetry": "A1″", "relative_intensity": null, "raman_active": false, "kinetic_energy": "O 84%, Si 16%", "motion": "bends Si₃O₉ groups"}, {"frequency_cm-1": 191, "symmetry": "E″", "relative_intensity": null, "raman_active": true, "kinetic_energy": "O 85%", "motion": "bends Si₃O₉ groups"}, {"frequency_cm-1": 221, "symmetry": "E″", "relative_intensity": null, "raman_active": true, "kinetic_energy": "O 83%"}, {"frequency_cm-1": 237, "symmetry": "E′ (⊥ c)", "relative_intensity": 6, "raman_active": true, "kinetic_energy": "Zr 53%, O 31%, Si 15%"}, {"frequency_cm-1": 251, "symmetry": "A1″", "relative_intensity": null, "raman_active": false, "kinetic_energy": "O 81%, Si 19%", "motion": "shifts Si₃O₉ groups"}, {"frequency_cm-1": 261, "symmetry": "A1′", "relative_intensity": null, "raman_active": true, "kinetic_energy": "O 52%, Si 48%", "motion": "turns Si₃O₉ groups"}, {"frequency_cm-1": 263, "symmetry": "A2″ (∥ c)", "relative_intensity": 21, "raman_active": false, "kinetic_energy": "Zr 51%, O 46%"}, {"frequency_cm-1": 281, "symmetry": "A2′", "relative_intensity": null, "raman_active": false, "kinetic_energy": "Zr 65%, O 18%, Si 17%"}, {"frequency_cm-1": 300, "symmetry": "E′ (⊥ c)", "relative_intensity": 0, "raman_active": true, "kinetic_energy": "O 80%, Si 20%", "motion": "bends Si₃O₉ groups"}, {"frequency_cm-1": 310, "symmetry": "A2′", "relative_intensity": null, "raman_active": false, "kinetic_energy": "O 89%", "motion": "bends Si₃O₉ groups"}, {"frequency_cm-1": 321, "symmetry": "E′ (⊥ c)", "relative_intensity": 5, "raman_active": true, "kinetic_energy": "O 72%, Si 19%", "motion": "bends Si₃O₉ groups"}, {"frequency_cm-1": 328, "symmetry": "A1′", "relative_intensity": null, "raman_active": true, "kinetic_energy": "O 84%, Si 16%", "motion": "bends Si₃O₉ groups"}, {"frequency_cm-1": 351, "symmetry": "A2″ (∥ c)", "relative_intensity": 6, "raman_active": false, "kinetic_energy": "O 97%", "motion": "bends Si₃O₉ groups"}, {"frequency_cm-1": 367, "symmetry": "E″", "relative_intensity": null, "raman_active": true, "kinetic_energy": "O 82%", "motion": "bends Si₃O₉ groups"}, {"frequency_cm-1": 369, "symmetry": "E′ (⊥ c)", "relative_intensity": 24, "raman_active": true, "kinetic_energy": "O 88%", "motion": "bends Si₃O₉ groups"}, {"frequency_cm-1": 384, "symmetry": "E′ (⊥ c)", "relative_intensity": 0, "raman_active": true, "kinetic_energy": "O 90%", "motion": "bends Si₃O₉ groups"}, {"frequency_cm-1": 385, "symmetry": "E″", "relative_intensity": null, "raman_active": true, "kinetic_energy": "O 95%", "motion": "bends Si₃O₉ groups"}, {"frequency_cm-1": 434, "symmetry": "A1″", "relative_intensity": null, "raman_active": false, "kinetic_energy": "O 98%", "motion": "bends Si₃O₉ groups"}, {"frequency_cm-1": 446, "symmetry": "E′ (⊥ c)", "relative_intensity": 29, "raman_active": true, "kinetic_energy": "O 71%, Si 29%", "motion": "bends Si₃O₉ groups"}, {"frequency_cm-1": 457, "symmetry": "E′ (⊥ c)", "relative_intensity": 3, "raman_active": true, "kinetic_energy": "O 64%, Si 26%", "motion": "bends Si₃O₉ groups"}, {"frequency_cm-1": 487, "symmetry": "A2′", "relative_intensity": null, "raman_active": false, "kinetic_energy": "O 67%, Si 33%", "motion": "bends Si₃O₉ groups"}, {"frequency_cm-1": 502, "symmetry": "E″", "relative_intensity": null, "raman_active": true, "kinetic_energy": "O 68%, Si 31%", "motion": "bends Si₃O₉ groups"}, {"frequency_cm-1": 507, "symmetry": "E″", "relative_intensity": null, "raman_active": true, "kinetic_energy": "O 61%, Si 29%", "motion": "bends Si₃O₉ groups"}, {"frequency_cm-1": 530, "symmetry": "A1′", "relative_intensity": null, "raman_active": true, "kinetic_energy": "O 79%, Si 21%", "motion": "bends Si₃O₉ groups"}, {"frequency_cm-1": 542, "symmetry": "A2″ (∥ c)", "relative_intensity": 0, "raman_active": false, "kinetic_energy": "O 69%, Si 24%", "motion": "bends Si₃O₉ groups"}, {"frequency_cm-1": 577, "symmetry": "A2′", "relative_intensity": null, "raman_active": false, "kinetic_energy": "O 85%", "motion": "bends Si₃O₉ groups"}, {"frequency_cm-1": 578, "symmetry": "A1′", "relative_intensity": null, "raman_active": true, "kinetic_energy": "O 86%", "motion": "bends Si₃O₉ groups"}, {"frequency_cm-1": 581, "symmetry": "A1″", "relative_intensity": null, "raman_active": false, "kinetic_energy": "O 75%, Si 25%", "motion": "bends Si₃O₉ groups"}, {"frequency_cm-1": 643, "symmetry": "A1′", "relative_intensity": null, "raman_active": true, "kinetic_energy": "O 51%, Si 49%", "motion": "stretches Si–O symmetrically"}, {"frequency_cm-1": 644, "symmetry": "A2′", "relative_intensity": null, "raman_active": false, "kinetic_energy": "O 49%, Si 46%", "motion": "stretches Si–O symmetrically"}, {"frequency_cm-1": 762, "symmetry": "E′ (⊥ c)", "relative_intensity": 38, "raman_active": true, "kinetic_energy": "Si 53%, O 47%", "motion": "stretches Si–O"}, {"frequency_cm-1": 765, "symmetry": "E′ (⊥ c)", "relative_intensity": 8, "raman_active": true, "kinetic_energy": "Si 54%, O 45%", "motion": "stretches Si–O"}, {"frequency_cm-1": 915, "symmetry": "E′ (⊥ c)", "relative_intensity": 42, "raman_active": true, "kinetic_energy": "O 66%, Si 34%", "motion": "stretches Si–O symmetrically"}, {"frequency_cm-1": 925, "symmetry": "A2″ (∥ c)", "relative_intensity": 100, "raman_active": false, "kinetic_energy": "O 54%, Si 46%", "motion": "stretches Si–O antisymmetrically"}, {"frequency_cm-1": 933, "symmetry": "E′ (⊥ c)", "relative_intensity": 3, "raman_active": true, "kinetic_energy": "O 69%, Si 31%", "motion": "stretches Si–O symmetrically"}, {"frequency_cm-1": 940, "symmetry": "E″", "relative_intensity": null, "raman_active": true, "kinetic_energy": "O 58%, Si 42%", "motion": "stretches Si–O antisymmetrically"}, {"frequency_cm-1": 957, "symmetry": "E″", "relative_intensity": null, "raman_active": true, "kinetic_energy": "O 61%, Si 39%", "motion": "stretches Si–O antisymmetrically"}, {"frequency_cm-1": 991, "symmetry": "A2′", "relative_intensity": null, "raman_active": false, "kinetic_energy": "O 68%, Si 31%", "motion": "stretches Si–O"}, {"frequency_cm-1": 1004, "symmetry": "A1′", "relative_intensity": null, "raman_active": true, "kinetic_energy": "O 76%, Si 24%", "motion": "stretches Si–O antisymmetrically"}, {"frequency_cm-1": 1011, "symmetry": "A2′", "relative_intensity": null, "raman_active": false, "kinetic_energy": "O 77%, Si 23%", "motion": "stretches Si–O antisymmetrically"}, {"frequency_cm-1": 1032, "symmetry": "A1′", "relative_intensity": null, "raman_active": true, "kinetic_energy": "O 73%, Si 27%", "motion": "stretches Si–O"}, {"frequency_cm-1": 1050, "symmetry": "E′ (⊥ c)", "relative_intensity": 16, "raman_active": true, "kinetic_energy": "O 84%, Si 16%", "motion": "stretches Si–O"}, {"frequency_cm-1": 1052, "symmetry": "E′ (⊥ c)", "relative_intensity": 42, "raman_active": true, "kinetic_energy": "O 84%, Si 16%", "motion": "stretches Si–O"}, {"frequency_cm-1": 1114, "symmetry": "A1″", "relative_intensity": null, "raman_active": false, "kinetic_energy": "O 61%, Si 39%", "motion": "stretches Si–O antisymmetrically"}]}, "ground_state": {"method": "r²SCAN", "program": "dft", "energy_above_hull_meV_per_atom": 10, "magnetic_order": "none"}, "notes_on_the_results": {"notes": ["The Born charges, as means over directions and each element's atoms, are 2.55 for Sr, 4.93 for Zr, 3.37 for Si and −1.95 for O. A line's dipole needn't follow from the mean Born charges, since their principal values run from −3.24 to −1.17 for O."]}, "run_times": {"this_property": ["r²SCAN DFPT Γ-point phonons, permittivity and Born charges with their ground state (28 atoms, 48 k-points, further k-points of its own for the field's response): 1.9 min on 16 vCPUs (Intel Xeon)."]}}